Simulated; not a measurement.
{"material": "Fm-3m YB₁₂(110) on Cmc2₁ Si₂N₂O(110)", "family": "metals on semiconductors and insulators", "design": {"substrate": "Si2N2O", "film": "YB12", "fit": 1}, "method": "One abrupt interface between two stoichiometric slabs in vacuum, at 0 K, with the film strained to the substrate. Indices are on the axes of each space group's standard setting. Each crystal was relaxed beforehand in r²SCAN+rVV10 in VASP. The learned potential PET-MAD ranked its faces and endings, and with D3 chose the arrangement, and but for magnetic metals and some other magnets set the film's thinning and inner displacements and each slab's far face, which DFT holds as they are. r²SCAN+rVV10 in our DFT code (PAW, 480 eV, dipole correction) relaxed up to 6 Å on each side of the interface, and the same atoms of each slab alone, for up to three pairs of endings. The values are those of the pair with the highest work of separation less the cost of its two cuts, which is the potential's less what the bare slabs gain in DFT. Band edges are those of the unstrained bulk crystals in HSE06, plus any spin–orbit shift from r²SCAN in VASP, lined up by the atoms' potentials in each slab's middle, and followed to the interface along any field there.", "check_against_measurements": {"summary": "The barriers were compared with published measurements on 249 pairs, whatever face was measured and with a pair's two barriers related by its measured gap, and were 0.45 eV off for electrons and 0.53 for holes (root mean square), with the largest misses on wide gaps. Their differences between two substrates under one metal beat predicting none, though for electrons only narrowly without the gaps of over 5 eV, but those between two metals on one substrate didn't: they were 0.44 eV off against 0.38, though 70% of those measured at 0.2 eV or more had the right sign. The works were compared with those of 62 pairs, mostly from liquid drops on ceramics or glass and then raised by 28% (the median by which the solid metals' calculated surface energies exceed their liquids' measured surface tensions), and were 0.76 J/m² too high on average, most of all on nitrides, SiC and diamond, and their differences were worse than predicting none (1.04 against 0.54 J/m²). The dipole is unchecked. Where two metals' barriers were calculated to differ by 0.65 eV or more, the measured difference was typically a third of that, so a ranking of metals is the calculation's, and may not hold in real contacts. The 25 electron barriers that were calculated at 0.6 eV or less, with 1.5 eV or more for holes, were 0.5 eV too low on average. About a fifth of the library was added after this comparison: most of its magnets, ordered alloys and semimetals, every crystal of over 24 atoms, and those with Pr, Nd or a noble gas. Eleven electron barriers with those metals, seven of them Cr's, were then 0.77 eV off, or 0.43 without Cr on BN, which was 2.2 eV too low. Three more were stopped unfinished.", "properties": {"electron barrier": {"bar": "missed, with an error in a change of substrate of 0.63 eV, against a bar of 0.40 and 1.31 for predicting no change", "least_change_taken_as_resolved": "0.65 eV"}, "hole barrier": {"bar": "missed, with an error in a change of substrate of 0.80 eV, against a bar of 0.40 and 1.71 for predicting no change", "least_change_taken_as_resolved": "0.8 eV"}}, "failed": {"a barrier's change between two metals on one substrate": "an error of 0.44 eV, against a bar of 0.40 and 0.38 for predicting no change", "work of separation": "an error in a change of 1.04 J/m², against a bar of 0.45 and 0.54 for predicting no change"}}, "known_limit": "Against measurements of liquid metals on crystals with a gap, this method's works of separation did worse than predicting no change. They are those of ideal, clean faces, and can be many times the measured ones, above all on diamond, SiC and nitrides.", "warnings": ["Nothing tests how far the two crystals would react in time, or whether this interface could be grown. Other faces, endings or oxygen contents can give very different values."], "substrate": {"formula": "Si2N2O", "space_group": "Cmc2_1", "lattice_lengths_A": [8.874, 5.489, 4.849], "face": "(110)", "cells_in_the_ending": 1, "outer_planes_before_relaxing": "SiN, O at 0.6 Å, N at 1.2 Å, Si₂ at 1.6 Å", "on_the_relaxed_bare_face": "each element's outermost atom lies at a depth of 0.0 Å for N, 0.4 Å for Si and 0.5 Å for O", "hse06_gap_eV": 6.65, "r2scan_rvv10_gap_without_spin_orbit_coupling_eV": 5.54, "spin_orbit_coupling_included": false, "bare_ionisation_energy_eV": 7.83, "bare_electron_affinity_eV": 1.18}, "film": {"formula": "YB12", "space_group": "Fm-3m", "lattice_lengths_A": [7.488, 7.488, 7.488], "face": "(110)", "cells_in_the_ending": 1, "outer_planes_before_relaxing": "B₅, B₅ at 0.9 Å, YB₂ at 1.8 Å, B₅ at 2.7 Å", "on_the_relaxed_bare_face": "each element's outermost atom lies at a depth of 0.0 Å for B and 1.7 Å for Y", "note": "The lattice lengths are the unstrained crystal's, and the bare levels the strained film's.", "bare_work_function_eV": 5.54}, "fit": "2 cells of YB₁₂(110) on 3 of Si₂N₂O(110), with [1-10] along [1-10], in 75.9 Å² and 224 atoms; the film is strained by −1.5% and −2.9% in the plane and +0.6% along its normal", "values": {"electron_barrier_eV": 3.1, "hole_barrier_eV": 3.55, "work_of_separation_J_per_m2": 2.82, "shortest_distance_across_A": 1.56, "interface_dipole_eV": 1.26}, "standard_errors": {}, "definitions": {"electron_barrier_eV": "The substrate's conduction edge less the Fermi level.", "hole_barrier_eV": "The Fermi level less the substrate's valence edge.", "work_of_separation_J_per_m2": "The energy to part the interface into two relaxed slabs, with the film still strained.", "shortest_distance_across_A": "The shortest distance between an atom of the substrate and one of the film.", "interface_dipole_eV": "How far joining raises the film's levels against the substrate's, from where a common vacuum level puts them."}, "search": ["the learned potential PET-MAD, with D3's dispersion, relaxed 32 placings of 3 pairs of endings, and has a work of separation of 3.07 J/m² for this one", "Si₂N₂O ends, before relaxing and in one cell of its face, in SiN, O at 0.6 Å, N at 1.2 Å, Si₂ at 1.6 Å", "YB₁₂ ends, before relaxing and in one cell of its face, in B₅, B₅ at 0.9 Å, YB₂ at 1.8 Å, B₅ at 2.7 Å"], "other_endings": ["in the same DFT with YB₁₂ ending in YB₂, B₅ at 0.9 Å, B₅ at 1.8 Å, YB₂ at 2.6 Å, which ranks 0.53 J/m² behind: electron barrier 2.53 eV, hole barrier 4.12 eV, dipole −0.47 eV and work of separation 2.22 J/m², with a bare work function of 3.23 eV for YB₁₂ and B–N nearest across (its joined cell's furthest atom, of B, moved 1.01 Å)", "in the same DFT with YB₁₂ ending in B₂, B₃ at 0.9 Å, YB₂ at 1.8 Å, B₅ at 2.6 Å (the cut goes through a plane of B₅, and leaves it partly filled, with B₂), which ranks 0.84 J/m² behind: electron barrier 3.87 eV, hole barrier 2.78 eV, dipole −0.19 eV and work of separation 2.21 J/m², with a bare work function of 4.86 eV for YB₁₂ and B–N nearest across (its joined cell's furthest atom, of B, moved 1.83 Å; less sure, for a rearranged joined cell and a rearranged bare slab)"], "bonding": "shortest distance across 1.56 Å (B–N, the film's atom first); contacts within 1.17 times their covalent radii and 0.7 Å of both atoms' shortest: B–N 6.6 per nm² at 1.56–1.67 Å, B–Si 4.0 per nm² at 1.89–1.95 Å", "structure": {"cell_A": [[0.0, 5.217, 0.0], [-14.547, 0.0, 0.0], [0.0, 0.0, 43.2]], "symbols": "N Si O N Si Si N O Si N N Si O N Si Si N O Si N N Si O N Si Si N O Si N N Si O N Si Si N O Si N N Si O N Si Si N O Si N N Si O N Si Si N O Si N N Si O N Si Si N O Si N N Si O N Si Si N O Si N N Si O N Si Si N O Si N N Si O N Si Si N O Si N N Si O N Si Si N O Si N N Si O N Si Si N O Si N Y B B B B B B B B B B B B Y B B B B B B B B B B B B Y B B B B B B B B B B B B Y B B B B B B B B B B B B Y B B B B B B B B B B B B Y B B B B B B B B B B B B Y B B B B B B B B B B B B Y B B B B B B B B B B B B", "substrate_atoms": 120, "positions_from_the_learned_potential_A": [[-8.97, 2.26, 7.35], [-7.47, 2.62, 7.77], [-6.88, 4.1, 7.88], [-6.52, 1.46, 8.51], [-4.82, 1.68, 8.75], [-7.27, 0.01, 9.03], [-8.95, 0.19, 9.32], [-9.48, 2.77, 9.98], [-4.85, 4.31, 10.43], [-6.53, 4.71, 10.49], [-8.95, 4.51, 11.97], [-7.28, 4.88, 12.04], [-7.02, 1.17, 12.57], [-6.52, 3.77, 13.13], [-4.85, 4.01, 13.44], [-7.27, 2.33, 13.68], [-8.95, 2.56, 14.0], [-9.44, 5.16, 14.56], [-4.85, 1.45, 15.09], [-6.52, 1.84, 15.16], [-8.95, 1.61, 16.63], [-7.27, 1.99, 16.7], [-7.02, 3.5, 17.24], [-6.52, 0.89, 17.8], [-4.85, 1.12, 18.11], [-7.27, 4.66, 18.35], [-8.95, 4.89, 18.67], [-9.44, 2.27, 19.23], [-4.86, 3.78, 19.75], [-6.53, 4.15, 19.84], [-8.92, 3.92, 21.29], [-7.24, 4.25, 21.42], [-7.01, 0.54, 21.95], [-6.5, 3.12, 22.55], [-4.82, 3.38, 22.76], [-7.22, 1.63, 23.16], [-8.9, 2.03, 23.32], [-9.65, 4.67, 23.81], [-4.78, 0.78, 24.39], [-6.5, 0.86, 24.56], [-4.12, 2.26, 7.35], [-2.62, 2.62, 7.77], [-2.03, 4.1, 7.88], [-1.67, 1.46, 8.51], [-14.52, 1.68, 8.75], [-2.42, 0.01, 9.03], [-4.1, 0.19, 9.32], [-4.63, 2.77, 9.98], [-0.0, 4.31, 10.43], [-1.68, 4.71, 10.49], [-4.1, 4.51, 11.97], [-2.43, 4.88, 12.04], [-2.17, 1.17, 12.57], [-1.68, 3.77, 13.13], [-0.0, 4.01, 13.44], [-2.43, 2.33, 13.68], [-4.1, 2.56, 14.0], [-4.59, 5.16, 14.56], [-0.0, 1.45, 15.09], [-1.68, 1.84, 15.16], [-4.1, 1.61, 16.63], [-2.43, 1.99, 16.7], [-2.17, 3.5, 17.24], [-1.68, 0.89, 17.8], [-0.0, 1.12, 18.11], [-2.43, 4.66, 18.35], [-4.1, 4.89, 18.67], [-4.59, 2.27, 19.23], [-0.0, 3.78, 19.74], [-1.67, 4.2, 19.84], [-4.11, 3.91, 21.28], [-2.44, 4.26, 21.38], [-2.15, 0.46, 22.11], [-1.68, 3.06, 22.36], [-0.04, 3.4, 22.69], [-2.43, 1.72, 23.08], [-4.11, 1.91, 23.27], [-4.37, 4.5, 23.85], [-14.49, 0.85, 24.43], [-1.57, 1.55, 24.69], [-13.82, 2.26, 7.35], [-12.32, 2.62, 7.77], [-11.73, 4.1, 7.88], [-11.37, 1.46, 8.51], [-9.67, 1.68, 8.75], [-12.12, 0.01, 9.03], [-13.8, 0.19, 9.32], [-14.33, 2.77, 9.98], [-9.7, 4.31, 10.43], [-11.38, 4.71, 10.49], [-13.8, 4.51, 11.97], [-12.13, 4.88, 12.04], [-11.87, 1.17, 12.57], [-11.37, 3.77, 13.13], [-9.7, 4.01, 13.44], [-12.12, 2.33, 13.68], [-13.8, 2.56, 14.0], [-14.29, 5.16, 14.56], [-9.7, 1.45, 15.09], [-11.37, 1.84, 15.16], [-13.8, 1.61, 16.63], [-12.12, 1.99, 16.7], [-11.87, 3.5, 17.24], [-11.37, 0.89, 17.8], [-9.7, 1.12, 18.11], [-12.12, 4.66, 18.35], [-13.8, 4.89, 18.67], [-14.29, 2.27, 19.23], [-9.69, 3.79, 19.76], [-11.35, 4.23, 19.85], [-13.76, 3.85, 21.25], [-12.12, 4.29, 21.39], [-11.93, 0.51, 22.15], [-11.34, 3.13, 22.4], [-9.69, 3.44, 22.74], [-12.16, 1.81, 23.1], [-13.79, 2.09, 23.43], [-0.04, 4.75, 23.53], [-9.7, 0.97, 24.39], [-11.35, 1.67, 24.65], [-13.93, 2.06, 35.55], [-10.29, 3.88, 35.85], [-10.29, 0.25, 35.85], [-6.65, 4.68, 34.71], [-11.32, 1.18, 34.85], [-9.25, 2.95, 34.85], [-9.26, 1.18, 34.85], [-11.32, 2.95, 34.85], [-12.59, 0.34, 33.99], [-7.98, 3.79, 33.99], [-7.98, 0.34, 33.99], [-12.59, 3.79, 33.99], [-10.29, 2.06, 33.76], [-10.29, 4.67, 32.99], [-6.65, 1.2, 33.18], [-6.65, 2.93, 33.18], [-10.29, 2.06, 32.1], [-7.84, 3.77, 32.16], [-12.74, 0.35, 32.16], [-12.73, 3.77, 32.16], [-7.84, 0.36, 32.15], [-9.02, 2.95, 31.26], [-11.55, 1.18, 31.26], [-11.55, 2.95, 31.26], [-9.02, 1.18, 31.26], [-6.65, 4.67, 31.23], [-13.93, 2.06, 30.36], [-10.29, 3.85, 30.41], [-10.29, 0.33, 30.38], [-13.93, 4.62, 29.51], [-11.57, 1.21, 29.52], [-9.06, 2.99, 29.47], [-9.0, 1.23, 29.52], [-11.53, 2.98, 29.47], [-12.75, 0.34, 28.67], [-7.89, 3.84, 28.5], [-7.79, 0.37, 28.68], [-12.69, 3.81, 28.47], [-10.31, 2.06, 28.66], [-10.28, 4.63, 27.86], [-13.93, 1.11, 27.54], [-13.91, 2.79, 27.62], [-10.33, 2.22, 26.97], [-7.62, 3.77, 26.58], [-12.51, 0.19, 26.96], [-12.92, 3.69, 26.51], [-8.04, 0.25, 26.98], [-8.84, 2.68, 26.28], [-11.22, 1.01, 26.14], [-11.61, 2.69, 25.86], [-9.31, 1.06, 26.23], [-13.93, 5.21, 26.09], [-6.65, 2.06, 35.55], [-3.01, 3.88, 35.85], [-3.01, 0.25, 35.85], [-13.92, 4.68, 34.71], [-4.04, 1.18, 34.85], [-1.98, 2.95, 34.85], [-1.98, 1.18, 34.85], [-4.04, 2.95, 34.85], [-5.32, 0.34, 33.99], [-0.71, 3.79, 33.99], [-0.71, 0.34, 33.99], [-5.32, 3.79, 33.99], [-3.01, 2.06, 33.76], [-3.01, 4.67, 32.99], [-13.92, 1.2, 33.18], [-13.92, 2.93, 33.18], [-3.01, 2.06, 32.1], [-0.57, 3.77, 32.16], [-5.46, 0.35, 32.16], [-5.46, 3.77, 32.16], [-0.56, 0.36, 32.15], [-1.75, 2.95, 31.26], [-4.28, 1.18, 31.26], [-4.28, 2.95, 31.26], [-1.75, 1.18, 31.26], [-13.92, 4.67, 31.23], [-6.65, 2.08, 30.38], [-3.01, 3.85, 30.42], [-3.02, 0.33, 30.39], [-6.65, 4.63, 29.54], [-4.28, 1.23, 29.5], [-1.79, 2.98, 29.45], [-1.74, 1.21, 29.51], [-4.22, 2.99, 29.45], [-5.5, 0.37, 28.68], [-0.61, 3.81, 28.47], [-0.56, 0.34, 28.67], [-5.41, 3.84, 28.5], [-3.0, 2.06, 28.6], [-3.02, 4.65, 27.85], [-6.65, 1.17, 27.54], [-6.65, 2.85, 27.66], [-2.96, 2.21, 26.87], [-0.35, 3.68, 26.54], [-5.26, 0.24, 26.97], [-5.69, 3.76, 26.59], [-0.81, 0.16, 26.97], [-1.57, 2.63, 25.88], [-3.96, 1.03, 26.13], [-4.49, 2.66, 26.25], [-2.14, 0.95, 26.04], [-6.68, 0.18, 25.93]], "relaxed_positions_A": [[-8.97, 2.26, 7.35], [-7.47, 2.62, 7.77], [-6.88, 4.1, 7.88], [-6.52, 1.46, 8.51], [-4.82, 1.68, 8.75], [-7.27, 0.01, 9.03], [-8.95, 0.19, 9.32], [-9.48, 2.77, 9.98], [-4.85, 4.31, 10.43], [-6.53, 4.71, 10.49], [-8.95, 4.51, 11.97], [-7.28, 4.88, 12.04], [-7.02, 1.17, 12.57], [-6.52, 3.77, 13.13], [-4.85, 4.01, 13.44], [-7.27, 2.33, 13.68], [-8.95, 2.56, 14.0], [-9.44, 5.16, 14.56], [-4.85, 1.45, 15.09], [-6.52, 1.84, 15.16], [-8.95, 1.61, 16.63], [-7.27, 1.99, 16.7], [-7.02, 3.5, 17.24], [-6.52, 0.89, 17.8], [-4.85, 1.12, 18.11], [-7.27, 4.66, 18.35], [-8.95, 4.89, 18.67], [-9.44, 2.27, 19.23], [-4.86, 3.78, 19.75], [-6.53, 4.14, 19.84], [-8.92, 3.93, 21.3], [-7.24, 4.25, 21.41], [-6.99, 0.55, 21.94], [-6.5, 3.13, 22.55], [-4.82, 3.39, 22.77], [-7.22, 1.63, 23.15], [-8.9, 2.01, 23.31], [-9.63, 4.66, 23.84], [-4.77, 0.79, 24.41], [-6.5, 0.87, 24.56], [-4.12, 2.26, 7.35], [-2.62, 2.62, 7.77], [-2.03, 4.1, 7.88], [-1.67, 1.46, 8.51], [-14.52, 1.68, 8.75], [-2.42, 0.01, 9.03], [-4.1, 0.19, 9.32], [-4.63, 2.77, 9.98], [-0.0, 4.31, 10.43], [-1.68, 4.71, 10.49], [-4.1, 4.51, 11.97], [-2.43, 4.88, 12.04], [-2.17, 1.17, 12.57], [-1.68, 3.77, 13.13], [-0.0, 4.01, 13.44], [-2.43, 2.33, 13.68], [-4.1, 2.56, 14.0], [-4.59, 5.16, 14.56], [-0.0, 1.45, 15.09], [-1.68, 1.84, 15.16], [-4.1, 1.61, 16.63], [-2.43, 1.99, 16.7], [-2.17, 3.5, 17.24], [-1.68, 0.89, 17.8], [-0.0, 1.12, 18.11], [-2.43, 4.66, 18.35], [-4.1, 4.89, 18.67], [-4.59, 2.27, 19.23], [-0.0, 3.78, 19.74], [-1.67, 4.2, 19.83], [-4.12, 3.92, 21.29], [-2.44, 4.26, 21.38], [-2.15, 0.45, 22.12], [-1.68, 3.05, 22.33], [-0.05, 3.39, 22.68], [-2.43, 1.72, 23.07], [-4.11, 1.91, 23.26], [-4.38, 4.51, 23.86], [-14.48, 0.83, 24.43], [-1.57, 1.56, 24.68], [-13.82, 2.26, 7.35], [-12.32, 2.62, 7.77], [-11.73, 4.1, 7.88], [-11.37, 1.46, 8.51], [-9.67, 1.68, 8.75], [-12.12, 0.01, 9.03], [-13.8, 0.19, 9.32], [-14.33, 2.77, 9.98], [-9.7, 4.31, 10.43], [-11.38, 4.71, 10.49], [-13.8, 4.51, 11.97], [-12.13, 4.88, 12.04], [-11.87, 1.17, 12.57], [-11.37, 3.77, 13.13], [-9.7, 4.01, 13.44], [-12.12, 2.33, 13.68], [-13.8, 2.56, 14.0], [-14.29, 5.16, 14.56], [-9.7, 1.45, 15.09], [-11.37, 1.84, 15.16], [-13.8, 1.61, 16.63], [-12.12, 1.99, 16.7], [-11.87, 3.5, 17.24], [-11.37, 0.89, 17.8], [-9.7, 1.12, 18.11], [-12.12, 4.66, 18.35], [-13.8, 4.89, 18.67], [-14.29, 2.27, 19.23], [-9.68, 3.79, 19.77], [-11.35, 4.23, 19.85], [-13.76, 3.86, 21.26], [-12.12, 4.3, 21.39], [-11.9, 0.51, 22.16], [-11.34, 3.14, 22.4], [-9.68, 3.44, 22.75], [-12.15, 1.82, 23.09], [-13.8, 2.06, 23.41], [-0.08, 4.71, 23.55], [-9.69, 0.97, 24.41], [-11.35, 1.7, 24.66], [-13.93, 2.07, 35.6], [-10.29, 3.89, 35.9], [-10.29, 0.25, 35.9], [-6.65, 4.68, 34.76], [-11.32, 1.19, 34.9], [-9.26, 2.95, 34.9], [-9.26, 1.19, 34.9], [-11.32, 2.95, 34.9], [-12.59, 0.34, 34.05], [-7.98, 3.8, 34.05], [-7.99, 0.34, 34.04], [-12.59, 3.79, 34.05], [-10.29, 2.07, 33.81], [-10.29, 4.68, 33.04], [-6.65, 1.2, 33.24], [-6.65, 2.93, 33.23], [-10.29, 2.07, 32.15], [-7.84, 3.78, 32.21], [-12.74, 0.36, 32.21], [-12.74, 3.78, 32.21], [-7.84, 0.36, 32.21], [-9.03, 2.95, 31.31], [-11.56, 1.19, 31.31], [-11.55, 2.95, 31.31], [-9.02, 1.19, 31.31], [-6.65, 4.67, 31.28], [-13.93, 2.04, 30.45], [-10.29, 3.83, 30.44], [-10.29, 0.32, 30.45], [-13.93, 4.67, 29.54], [-11.54, 1.2, 29.55], [-9.03, 2.98, 29.52], [-9.04, 1.21, 29.54], [-11.57, 2.97, 29.52], [-12.71, 0.32, 28.69], [-7.87, 3.82, 28.55], [-7.83, 0.36, 28.69], [-12.72, 3.78, 28.51], [-10.31, 2.12, 28.69], [-10.27, 4.65, 27.94], [-13.92, 1.08, 27.55], [-13.91, 2.77, 27.61], [-10.36, 2.25, 26.99], [-7.63, 3.77, 26.6], [-12.49, 0.19, 26.98], [-12.92, 3.68, 26.52], [-8.05, 0.26, 26.99], [-8.89, 2.72, 26.29], [-11.19, 1.0, 26.16], [-11.62, 2.69, 25.85], [-9.33, 1.08, 26.26], [-13.92, 5.2, 26.09], [-6.66, 2.07, 35.6], [-3.01, 3.89, 35.9], [-3.01, 0.25, 35.9], [-13.93, 4.68, 34.76], [-4.05, 1.19, 34.9], [-1.98, 2.95, 34.9], [-1.99, 1.19, 34.9], [-4.04, 2.95, 34.9], [-5.32, 0.34, 34.05], [-0.71, 3.8, 34.05], [-0.71, 0.34, 34.04], [-5.32, 3.79, 34.05], [-3.02, 2.07, 33.81], [-3.02, 4.68, 33.04], [-13.93, 1.2, 33.24], [-13.92, 2.93, 33.23], [-3.02, 2.07, 32.15], [-0.57, 3.78, 32.21], [-5.46, 0.36, 32.21], [-5.46, 3.78, 32.21], [-0.57, 0.36, 32.21], [-1.75, 2.95, 31.31], [-4.28, 1.19, 31.31], [-4.28, 2.95, 31.31], [-1.75, 1.19, 31.31], [-13.93, 4.67, 31.28], [-6.65, 2.06, 30.45], [-3.01, 3.84, 30.45], [-3.02, 0.32, 30.45], [-6.65, 4.67, 29.56], [-4.26, 1.21, 29.53], [-1.76, 2.97, 29.5], [-1.77, 1.2, 29.54], [-4.26, 2.98, 29.5], [-5.47, 0.36, 28.69], [-0.58, 3.79, 28.5], [-0.6, 0.33, 28.68], [-5.44, 3.82, 28.54], [-3.0, 2.11, 28.64], [-3.04, 4.67, 27.9], [-6.65, 1.15, 27.55], [-6.66, 2.84, 27.66], [-2.94, 2.23, 26.89], [-0.35, 3.67, 26.56], [-5.26, 0.25, 26.98], [-5.68, 3.75, 26.61], [-0.82, 0.16, 26.99], [-1.55, 2.63, 25.88], [-3.97, 1.05, 26.15], [-4.43, 2.71, 26.26], [-2.16, 0.95, 26.04], [-6.69, 0.18, 25.95]], "largest_force_eV_per_A": 0.046}, "run_times": ["structure search with the learned potential PET-MAD and D3 (224 atoms): 966 s on 16 vCPUs (AMD EPYC).", "r²SCAN+rVV10 potentials and edges of a bulk crystal in our DFT code (10 atoms): 12 s on 16 vCPUs (AMD EPYC).", "HSE06 band edges of a bulk crystal in our DFT code (10 atoms): 7 s on 16 vCPUs (AMD EPYC).", "r²SCAN+rVV10 relaxation of a slab in our DFT code, 7 runs (104 to 224 atoms): 60 to 1,237 s each on 16 vCPUs (AMD EPYC).", "r²SCAN+rVV10 single point of a slab in our DFT code, 7 runs (104 to 224 atoms): 23 to 160 s each on 16 vCPUs (AMD EPYC, Intel Xeon)."]}